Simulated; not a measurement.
{"formula": "Y2MgIr4Sn3", "space_group": "P-4m2", "property": "orbital make-up of the electronic states", "method": {"name": "r²SCAN, with Löwdin's projections of the states", "program": "our DFT code", "known_error": "In our tests on 61 crystals, our DFT code and VASP agreed within 0.05 eV on a centre and 1 point on a share nine times in ten, but another choice of orbitals often changes a share by 10 to 60% of itself, and typically moves a centre by 0.1 eV, or by 0.3 for an early metal's d and 0.7 for a metal's p."}, "notes": ["Our DFT code projects the states on free atoms' orbitals, made orthogonal by Löwdin's method, and our own script averages over energy, so counts and shares are approximate.", "A shell's centre is the mean energy of the middle 80% of its filled states, over all its element's atoms, and its marks are the means around their 10% and 90% points. Its count includes its share of the bonds, so a formally empty shell has one too.", "Energies are from the Fermi level, and states are counted down to −12 eV, or −17 for Y 4d, Sn 5s and Sn 5p. A shell may have gaps between its marks, so its centre is a mean and needn't be a level. Weight in a distant band can pull a mark far out, and the centre too.", "Densities of states are of both spins, and are converged to about 5%, except beside narrow peaks and in dips. Those at the Fermi level are averaged over about 0.1 eV, so beside a steep edge they take in its tail.", "The rest of the states lies in shells that aren't named, such as most elements' outer s, or in no orbital, as between the atoms. Most metals' empty p shells aren't projected on, so their neighbours' counts and shares take in part of that weight.", "The d shell of Y is wide enough to take in part of the neighbours' states, so its weight in the filled states and at the Fermi level can be too high.", "These states are calculated without spin–orbit coupling, which would split Ir 5d and Sn 5p."], "structure": {"cell": {"a": 4.234, "c": 11.443}, "sites": [["Y", "2g", 0, 0.5, 0.2524], ["Mg", "1a", 0, 0, 0], ["Ir", "1c", 0.5, 0.5, 0.5], ["Ir", "1d", 0, 0, 0.5], ["Ir", "2g", 0, 0.5, 0.8562], ["Sn", "1b", 0.5, 0.5, 0], ["Sn", "2g", 0, 0.5, 0.6313]], "relaxed_in": "r²SCAN", "starting_structure": "a guess, made by putting other elements into a known structure and scaling its cell"}, "values": {"filled_shells": {"Y 4d": {"electrons_per_atom": 1.9, "centre_eV": -2.65, "lower_mark_eV": -6.7, "upper_mark_eV": -0.4}, "Ir 5d": {"electrons_per_atom": 8.3, "centre_eV": -2.55, "lower_mark_eV": -4.5, "upper_mark_eV": -1.1}, "Sn 5s": {"electrons_per_atom": 1.4, "centre_eV": -8.4, "lower_mark_eV": -9.7, "upper_mark_eV": -3.5}, "Sn 5p": {"electrons_per_atom": 2.9, "centre_eV": -3.74, "lower_mark_eV": -5.7, "upper_mark_eV": -0.9}}, "states_at_the_fermi_level_per_eV_per_atom": 0.5, "mean_states_per_eV_per_atom_in_ranges_from_the_fermi_level": {"−1.5 to 0 eV": 0.59, "−0.3 to 0 eV": 0.5, "0 to 0.3 eV": 0.55, "0 to 1.5 eV": 0.52}, "shares_at_the_fermi_level_percent": {"Ir 5d": 35, "Y 4d": 25, "Sn 5p": 21, "Sn 5s": 3, "the rest": 15}, "states_at_the_fermi_level_per_eV_per_atom_of_its_element": {"Y 4d": 0.63, "Ir 5d": 0.45, "Sn 5s": 0.056, "Sn 5p": 0.36}}, "ground_state": {"method": "r²SCAN", "program": "our DFT code", "energy_above_hull_meV_per_atom": 120, "magnetic_order": "none"}, "notes_on_the_results": {"notes": ["Within 1.5 eV of the Fermi level the density of states, per eV and atom and averaged over about 0.1 eV, is highest (1.04) at the lower end of that range. Within 1.5 eV of the Fermi level it is lowest (0.43) at +0.60 eV."]}, "run_times": {"this_property": ["Our DFT code, r²SCAN single point with density of states (10 atoms, 243 k-points, 1,536-point k-mesh for the density of states): 40 s on 16 vCPUs (AMD EPYC)."]}}